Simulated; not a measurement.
{"property": "segregation of a dopant, solute or vacancy to a planar fault", "host": "Al3Sc", "host_structure": "L1₂", "fault": "antiphase boundary on (1 1 1), with a shift of 1/2[1 -1 0]", "guest": "Ni on a site of Sc", "series": ["Guests on sites of Sc at the antiphase boundary on (1 1 1), with a shift of 1/2[1 -1 0] in L1₂ Al3Sc"], "definition": "A segregation energy is that of the cell with the guest at a site, less that with it at the reference, 10.6 Å from the fault's middle. A negative one means that the fault binds the guest.", "method": "r²SCAN in VASP 6.6.1, with plane waves and PAW, in a fixed periodic cell of 120 sites, in which the faults lie 24 Å apart and the guest 10.0 Å from its images. The learned potential PET-MAD, which knows no charge, relaxed 15 starts, with the guest or its neighbours pushed off each site. r²SCAN relaxed every atom, from each ideal site and from a form off it, with no shake to break a start's symmetry. It took the PAW files Sc_sv, Al and Ni, and our own optimiser moved the atoms. Any Bader charges are critic2's, on VASP's grid, and any moments are within the PAW spheres. The plane waves had a cutoff of 350 eV, with Gaussian smearing of 0.2 eV, and energies are taken to zero width. It was relaxed on 3×3×1 k-points, and its energy is on 7×7×2. Each final structure was run with and without spin, on the coarser mesh, and the lower state kept. PBEsol and RPBE repeated the main sites as single points on r²SCAN's structures, at 350 and 350 eV. The structures were scaled by 0.997 for PBEsol and 1.012 for RPBE, which brings the pure host to that functional's own volume. There is no spin–orbit coupling, and no vibration or temperature. Neighbours are listed out to 3.52 Å, or to 1.22 times the nearest one's distance if that is more. The clean fault's and the perfect crystal's values are from smaller cells, with their own meshes and cutoffs.", "known_errors": "These segregation energies haven't been checked against measurements. Wider or longer cells, or denser k-meshes, moved the energies of ten substitutional solutes in nonmagnetic elemental metals by 0.005 eV (5%) on average, and at most by 0.02. Larger cells weren't tried in compounds. A search with three times the starts and no symmetry changed one of 13 cases drawn at random, none of them an interstitial, by over 0.01 eV. That was Ni in TiN, by 0.06, which can leave its site in several directions. A metal's expansion is an estimate, corrected by the finer mesh's stress and a guessed stiffness, and can differ by 0.05 Å from its relaxed structure's. Any checks and tests that are quoted were made in another program, our DFT code, on like cells. On six nonmagnetic solutes in metals, the two programs' segregation energies differed on average by 0.005 eV (6%) in r²SCAN, and 0.006 (9%) in PBEsol and RPBE.", "doubts": ["Some of these results are doubtful; see the notes after them."], "segregation_energy_on_the_site_nearest_the_fault's_middle_eV": {"r2SCAN": -0.562, "PBEsol": -0.507, "RPBE": -0.427}, "agreement": "The methods agree on the sign. They span 0.135, or 27% of their mean size.", "sites": [{"height_ang": -1.25, "segregation_energy_eV": {"r2SCAN": -0.562, "PBEsol": -0.507, "RPBE": -0.427}, "r2SCAN": {"without_the_guest": {"neighbours_ang": "1 Al at 2.818, 2 Al at 2.831, 4 Al at 2.893, 2 Al at 2.900, 2 Al at 3.034, 1 Sc at 3.127"}, "neighbours_ang": "1 Al at 2.457, 1 Al at 2.476, 1 Al at 2.485, 1 Al at 2.535, 1 Al at 2.827, 1 Al at 2.841, 1 Al at 2.854, 1 Al at 2.931, 1 Al at 3.220, 1 Sc at 3.300, 1 Al at 3.302, 1 Al at 3.307", "move_off_the_site_ang": 0.52, "bader_charge_e": -1.7, "segregation_on_the_coarser_mesh_eV": -0.606}}, {"height_ang": -3.52, "segregation_energy_eV": {"r2SCAN": -0.065, "PBEsol": -0.092, "RPBE": -0.073}, "r2SCAN": {"without_the_guest": {"neighbours_ang": "6 Al at 2.889, 3 Al at 2.907, 1 Al at 2.929, 2 Al at 2.984"}, "neighbours_ang": "2 Al at 2.390, 2 Al at 2.467, 1 Al at 2.712, 2 Al at 2.849, 1 Al at 2.945, 2 Al at 3.339, 1 Sc at 3.382", "move_off_the_site_ang": 0.75, "bader_charge_e": -2.0, "segregation_on_the_coarser_mesh_eV": -0.074}}, {"height_ang": -5.89, "segregation_energy_eV": {"r2SCAN": 0.05}, "r2SCAN": {"without_the_guest": {"neighbours_ang": "1 Al at 2.879, 8 Al at 2.889, 3 Al at 2.902"}, "neighbours_ang": "1 Al at 2.359, 1 Al at 2.387, 1 Al at 2.417, 1 Al at 2.446, 1 Al at 2.751, 1 Al at 2.816, 1 Al at 2.905, 1 Al at 2.933, 1 Sc at 3.339, 1 Al at 3.388, 1 Al at 3.432, 1 Al at 3.471, 1 Al at 3.508", "move_off_the_site_ang": 0.8, "bader_charge_e": -2.1, "segregation_on_the_coarser_mesh_eV": 0.041}}, {"height_ang": -8.27, "segregation_energy_eV": {"r2SCAN": -0.066}, "r2SCAN": {"without_the_guest": {"neighbours_ang": "3 Al at 2.883, 6 Al at 2.889, 3 Al at 2.899"}, "neighbours_ang": "2 Al at 2.414, 2 Al at 2.432, 1 Al at 2.801, 2 Al at 2.847, 1 Al at 2.867, 2 Al at 3.380, 1 Sc at 3.384, 2 Al at 3.408", "move_off_the_site_ang": 0.73, "bader_charge_e": -2.0, "segregation_on_the_coarser_mesh_eV": -0.064}}, {"height_ang": -10.63, "role": "the reference", "stands_at_eV": 0.0, "r2SCAN": {"without_the_guest": {"neighbours_ang": "10 Al at 2.890, 2 Al at 2.895"}, "neighbours_ang": "2 Al at 2.396, 2 Al at 2.418, 1 Al at 2.811, 1 Al at 2.854, 1 Al at 2.859, 1 Al at 2.877, 1 Sc at 3.337, 2 Al at 3.420, 2 Al at 3.452", "move_off_the_site_ang": 0.78, "bader_charge_e": -2.1}}], "change_in_the_fault's_energy_for_each_percent_of_those_sites_mJ_per_m2": {"about": "It's an estimate for dilute guests spread at random, with no segregation. One part sums the energies on the 6 atomic planes of Sc nearest the fault, and is uncertain by about 2.2, from the reference alone. The other is from the fault's own stress, as each per cent changes the lattice by −0.027%, taken as alike along all axes.", "r2SCAN": -6.3, "its_parts": {"from_the_sites": -6.4, "from_the_lattice": 0.1}}, "relaxation_volume_at_the_reference_from_the_cell's_pressure_r2SCAN_ang3": -5.5, "clean_fault_r2SCAN": {"energy_mJ_per_m2": 604, "expansion_along_the_normal_ang": 0.19, "volume_for_each_site_ang3": 17.21}, "perfect_crystal_r2SCAN": {"space_group": "Pm-3m (221)", "unstrained_cell_to_which_the_indices_refer": {"a_ang": 4.086, "b_ang": 4.086, "c_ang": 4.086, "alpha": 90.0, "beta": 90.0, "gamma": 90.0}, "bulk_modulus_at_fixed_shape_and_sites_GPa": 94}, "structures_r2SCAN": {"about": "The atoms are those nearest the guest, in Å from it, with z along the fault's normal.", "cell_ang": [[8.668, -5.004, 0.0], [0.0, 10.009, 0.0], [-1.323, -0.764, 23.809]], "at_a_height_of_-1.25_ang": ["Ni 0.000 0.000 0.000", "Al 0.978 -2.233 0.310", "Al 2.444 0.241 0.317", "Al 0.959 1.050 -2.038", "Al -0.473 -1.410 -2.052", "Al 1.066 -0.518 2.567", "Al 0.962 2.654 0.316", "Al -1.833 -2.166 0.304", "Al -1.869 1.019 -2.015", "Al -1.837 2.628 0.298", "Sc -1.764 -0.510 2.742", "Al -0.362 1.961 2.632", "Al -3.286 0.232 0.294", "Sc 2.450 -1.468 -2.130", "Al -0.350 -3.053 2.676", "Al 2.538 1.962 2.650", "Sc -0.476 3.595 -2.128", "Sc -3.399 -1.471 -2.144", "Al 3.845 1.043 -2.117", "Al 3.896 -2.265 0.321", "Al 0.964 -3.930 -2.123", "Al 0.969 -0.612 -4.468", "Al -3.245 1.981 2.637", "Al 2.520 -3.060 2.603", "Al 3.878 2.732 0.275", "Al 2.395 3.531 -2.115", "Al -0.440 -4.768 0.328", "Al -0.473 1.880 -4.463", "Sc 3.954 -0.535 2.809", "Al -1.900 -0.604 -4.460"], "at_the_reference": ["Ni 0.000 0.000 0.000", "Al -1.451 0.229 -1.892", "Al 1.454 0.229 -1.892", "Al -1.443 1.880 0.476", "Al 1.447 1.880 0.476", "Al 0.002 -2.194 -1.757", "Al -2.744 -0.622 0.480", "Al 2.749 -0.622 0.479", "Al 0.001 0.945 2.717", "Sc 0.003 2.755 -1.883", "Al -1.399 -3.080 0.500", "Al 1.403 -3.078 0.500", "Al -1.400 -1.468 2.791", "Al 1.401 -1.467 2.794", "Sc -2.908 -2.298 -1.880", "Sc 2.912 -2.297 -1.879", "Sc 2.916 1.046 2.833", "Sc -2.917 1.046 2.833", "Al 0.005 1.075 -4.248", "Al -2.884 2.732 -1.882", "Al 2.890 2.732 -1.882", "Al 0.002 4.386 0.487", "Al -1.442 -1.442 -4.223", "Al 1.451 -1.441 -4.226", "Al 4.321 0.215 -1.869", "Al 1.449 3.516 2.831", "Al -1.449 3.516 2.834", "Al -4.334 1.874 0.477", "Sc -0.001 -4.012 2.846", "Sc -2.886 1.063 -4.234"]}, "notes_on_the_results": {"doubts": ["The two farthest sites differ by 0.066 eV, or 12% of the largest energy near the fault, so the reference is that uncertain.", "The guest lies 0.78 Å off its site at the reference, and not every direction was tried at each site. "]}, "run_times": ["r²SCAN relaxation of the perfect crystal, in VASP (4 atoms): 449 s on 16 vCPUs (AMD EPYC).", "a search of a boundary's structures on the learned potential PET-MAD (40 atoms): 44 s on 16 vCPUs (AMD EPYC).", "r²SCAN relaxation of a fault, with single points of it and of the perfect crystal, in VASP (40 atoms): 6,712 s on 32 vCPUs (AMD EPYC).", "a search of a guest's sites and forms on the learned potential PET-MAD (120 atoms): 54 s on 16 vCPUs (Intel Xeon).", "r²SCAN runs of the wide cell without a guest, in VASP, 2 runs (120 atoms): 4,381 to 8,049 s each on 32 vCPUs (AMD EPYC).", "r²SCAN relaxation and single point of a guest at one site, in VASP, 10 runs (120 atoms): 6,609 to 11,858 s each on 32 vCPUs (AMD EPYC, Intel Xeon).", "PBEsol search for the perfect crystal's volume, in VASP (4 atoms): 79 s on 16 vCPUs (AMD EPYC).", "PBEsol single points on r²SCAN's structures, in VASP, 3 runs (120 atoms): 6,217 to 10,465 s each on 32 vCPUs (AMD EPYC).", "RPBE search for the perfect crystal's volume, in VASP (4 atoms): 104 s on 16 vCPUs (AMD EPYC).", "RPBE single points on r²SCAN's structures, in VASP, 3 runs (120 atoms): 5,014 to 8,922 s each on 32 vCPUs (AMD EPYC)."]}